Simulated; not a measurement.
{"material": "amorphous Mg₅₇Si₄₃ oxide", "family": "silicate, aluminate and oxynitride glasses", "design": {"Al": 0, "Mg": 57, "Sr": 0, "La": 0, "Y": 0, "Sc": 0, "Ta": 0, "Ti": 0, "nitrogen": 0}, "nominal_atomic_percent": {"Mg": 23.46, "Si": 17.7, "O": 58.85}, "method": "One small cell of this glass, which a learned potential quenched from the melt. r²SCAN in the DFT code relaxed the atoms without spin, in a cell whose volume the potential had set, and HSE06 was run on the result. A gap lies between a cell's highest filled and lowest empty levels at Γ, so tail and defect states count. The formation energy is from the elements' crystals and O₂ and N₂ molecules, with no correction. The quench is many orders of magnitude faster than any real melt's, and the glass has no hydrogen or pores, so a deposited film may be denser or lighter. This composition may crystallise or unmix when it is really melted.", "check_against_measurements": "None of these values has been checked against measurements.", "atoms_in_the_cell": {"Mg": 18, "O": 46, "Si": 14}, "shows_crystalline_order": false, "formation_energy_ev_per_atom": -2.923, "r2scan_gap_ev": 4.096, "hse06_gap_ev": 5.172, "relaxation": {"converged": true, "steps": 4, "energy_change_ev": -0.061, "largest_force_left_ev_per_angstrom": 0.038}, "structure_from_the_learned_potential": {"cubic_cell_side_angstrom": 9.885, "positions_angstrom": {"Mg": [[4.079, 0.199, 8.857], [6.337, 9.316, 4.266], [9.211, 6.769, 5.962], [7.645, 7.005, 2.997], [2.887, 9.719, 2.086], [4.579, 5.659, 3.0], [2.589, 7.387, 0.27], [7.652, 4.247, 7.924], [1.886, 7.495, 4.695], [1.996, 5.022, 7.28], [1.294, 2.091, 3.416], [1.777, 4.337, 1.043], [9.715, 0.085, 5.003], [7.991, 8.738, 9.643], [1.08, 2.471, 6.212], [3.856, 4.785, 5.42], [6.629, 5.664, 0.225], [0.897, 9.182, 7.76]], "O": [[9.705, 0.882, 7.089], [4.359, 9.292, 0.843], [7.743, 0.652, 4.686], [3.946, 9.298, 6.273], [1.807, 4.226, 5.385], [8.801, 8.15, 1.925], [7.359, 7.627, 4.957], [5.398, 5.878, 4.802], [4.236, 6.69, 1.276], [6.452, 7.623, 0.229], [1.329, 3.23, 7.919], [3.022, 8.944, 3.897], [4.257, 3.728, 3.78], [5.943, 8.131, 2.742], [8.465, 5.478, 9.403], [7.415, 0.093, 8.24], [1.481, 8.738, 1.184], [2.221, 1.255, 5.198], [9.663, 2.301, 4.782], [1.122, 3.973, 2.802], [9.179, 0.476, 0.712], [4.801, 1.882, 8.299], [8.292, 2.903, 1.645], [3.888, 4.283, 7.32], [5.769, 2.427, 2.188], [1.295, 5.882, 9.825], [0.169, 6.095, 4.288], [4.757, 1.005, 4.281], [7.504, 5.66, 6.561], [2.147, 0.809, 8.829], [8.481, 2.428, 8.944], [6.709, 5.063, 2.174], [5.883, 4.227, 9.038], [0.575, 8.412, 5.888], [3.267, 8.153, 8.431], [3.08, 1.742, 2.444], [0.259, 5.829, 7.428], [3.179, 3.337, 9.704], [0.809, 2.593, 0.493], [0.446, 0.276, 3.068], [5.474, 7.358, 6.952], [2.665, 5.949, 3.617], [7.692, 2.472, 6.598], [2.975, 6.679, 6.261], [9.652, 7.923, 8.901], [7.32, 3.314, 4.075]], "Si": [[8.251, 1.308, 7.701], [1.924, 2.361, 9.11], [7.001, 3.472, 2.488], [9.808, 6.285, 8.948], [4.538, 3.428, 8.542], [3.413, 0.22, 4.947], [6.406, 6.567, 5.834], [0.061, 9.253, 1.777], [4.439, 2.273, 3.157], [3.902, 7.781, 6.987], [9.109, 2.105, 0.527], [5.26, 7.999, 1.266], [8.061, 2.212, 4.984], [1.361, 5.021, 4.007]]}}, "structure_relaxed_by_dft": {"cubic_cell_side_angstrom": 9.885, "positions_angstrom": {"Mg": [[4.051, 0.193, 8.88], [6.359, 9.323, 4.269], [9.213, 6.787, 5.954], [7.666, 6.989, 3.019], [2.873, 9.721, 2.094], [4.584, 5.67, 3.018], [2.603, 7.396, 0.261], [7.631, 4.238, 7.94], [1.889, 7.496, 4.714], [1.997, 5.027, 7.283], [1.313, 2.1, 3.404], [1.715, 4.356, 1.035], [9.755, 0.113, 4.993], [7.968, 8.751, 9.589], [1.104, 2.479, 6.212], [3.879, 4.763, 5.439], [6.619, 5.666, 0.229], [0.859, 9.192, 7.749]], "O": [[9.715, 0.906, 7.07], [4.356, 9.277, 0.862], [7.766, 0.667, 4.674], [3.943, 9.299, 6.271], [1.834, 4.222, 5.387], [8.808, 8.156, 1.97], [7.378, 7.618, 4.97], [5.402, 5.876, 4.807], [4.251, 6.676, 1.275], [6.461, 7.634, 0.249], [1.317, 3.235, 7.923], [2.999, 8.942, 3.891], [4.258, 3.71, 3.793], [5.937, 8.111, 2.762], [8.463, 5.48, 9.394], [7.415, 0.085, 8.17], [1.473, 8.732, 1.179], [2.213, 1.243, 5.185], [9.675, 2.324, 4.777], [1.13, 3.977, 2.813], [9.146, 0.452, 0.681], [4.76, 1.875, 8.307], [8.287, 2.878, 1.643], [3.88, 4.289, 7.352], [5.77, 2.412, 2.187], [1.293, 5.909, 9.81], [0.203, 6.105, 4.309], [4.763, 0.984, 4.271], [7.506, 5.644, 6.57], [2.128, 0.801, 8.849], [8.447, 2.417, 8.934], [6.713, 5.046, 2.171], [5.868, 4.215, 9.062], [0.573, 8.427, 5.888], [3.315, 8.157, 8.439], [3.091, 1.735, 2.445], [0.266, 5.848, 7.412], [3.151, 3.34, 9.722], [0.783, 2.586, 0.489], [0.464, 0.304, 3.041], [5.492, 7.358, 6.958], [2.678, 5.956, 3.62], [7.691, 2.484, 6.588], [2.981, 6.684, 6.266], [9.617, 7.92, 8.884], [7.325, 3.326, 4.075]], "Si": [[8.257, 1.312, 7.673], [1.912, 2.362, 9.11], [7.002, 3.459, 2.488], [9.801, 6.287, 8.926], [4.525, 3.42, 8.563], [3.412, 0.206, 4.942], [6.416, 6.564, 5.837], [0.058, 9.26, 1.776], [4.445, 2.265, 3.159], [3.918, 7.777, 6.984], [9.092, 2.084, 0.505], [5.261, 7.992, 1.282], [8.078, 2.223, 4.976], [1.384, 5.026, 4.017]]}}, "run_times": ["a learned potential's quench at 7 K/ps in LAMMPS, 4 melts to a run, 4 runs (401 atoms): 3,658 to 3,706 s each on 4 vCPUs (AMD EPYC).", "a learned potential's quench of 6 small cells in LAMMPS (80 atoms): 215 s on 4 vCPUs (AMD EPYC).", "r²SCAN relaxation, 6 runs (78 to 80 atoms): 11 to 20 s each on 16 vCPUs (AMD EPYC).", "r²SCAN single point, 6 runs (78 to 80 atoms): 5 to 7 s each on 16 vCPUs (AMD EPYC).", "HSE06 single point, 6 runs (78 to 80 atoms): 12 to 16 s each on 16 vCPUs (AMD EPYC)."]}